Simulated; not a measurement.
{"series": "added O (2 for each (1×1) cell), on bare (100) faces of the class: metallic nitride", "what_changes": "the material, and with it the slab's cell and thickness", "about": "These values are gathered from the members' own records, and the series may have further members that aren't given here. A pair of members is compared in the methods that have both. The methods disagree on it if two put it in opposite orders, each by more than any stated margin, and it's otherwise too close to tell if one is within that margin. Signs are counted likewise. A percentage is null where the mean size is within the margin. Agreement between methods doesn't show that they're right.", "quantities": [{"quantity": "the mean energy of 1/2 O₂(g) → O(surface), in eV", "methods_and_checks": [{"for": ["bare HfN(100), at 19.6 per nm²", "bare NbN(100), at 20.6 per nm²", "bare TiN(100), at 22.4 per nm²", "bare VN(100), at 23.9 per nm²", "bare ZrN(100), at 19.1 per nm²"], "about": "r²SCAN+rVV10, on the lowest structures that a search on learned potentials and DFT's relaxations found. A mean or a change counts from the starting surface. RPBE and rev-vdW-DF2 are single points on the r²SCAN+rVV10 structures and lattice, and of those only rev-vdW-DF2 has dispersion. The cell keeps the untreated lattice, so a modified layer can be strained. Energies have no zero-point, thermal or spin–orbit terms, and none is a barrier. These values haven't been checked against measurements."}, {"for": ["bare cubic TaN(100), at 20.8 per nm²"], "about": "r²SCAN+rVV10, on the lowest structures that a search on learned potentials and DFT's relaxations found. A mean or a change counts from the starting surface. RPBE and rev-vdW-DF2 are single points on the r²SCAN+rVV10 structures and lattice, and of those only rev-vdW-DF2 has dispersion. The cell keeps the untreated lattice, so a modified layer can be strained. Energies have no zero-point, thermal or spin–orbit terms, and none is a barrier. These values haven't been checked against measurements. "}], "members": [{"member": "bare HfN(100), at 19.6 per nm²", "note": "Back bonds broken in the cell: 47. Added atoms that lie beneath a neighbour: 5. Atoms other than H, N, O, S and halogens that lie over 1.2 Å from the starting places that they best match: 11 Hf (up to 3.8 Å; 7 lifted by over 1.5 Å, and at most 3.7). With so many moved, another matching of the atoms could give far fewer broken and new bonds. New bonds among the surface's own atoms: 7 Hf–N and 3 N–N. Formed, and still on the surface: 1 N₃. Its own record lists a doubt.", "r²SCAN+rVV10": -4.03, "RPBE": -3.34, "rev-vdW-DF2": -3.71}, {"member": "bare NbN(100), at 20.6 per nm²", "note": "Back bonds broken in the cell: 30. Added atoms that lie beneath a neighbour: 8. Atoms other than H, N, O, S and halogens that lie over 1.2 Å from the starting places that they best match: 8 Nb (up to 5.9 Å; 8 lifted by over 1.5 Å, and at most 5.6). With so many moved, another matching of the atoms could give far fewer broken and new bonds. The added atoms have parted a group of 32 of its own atoms from the rest, so which atom came from where is unsure. Its own record lists a doubt.", "r²SCAN+rVV10": -3.58, "RPBE": -3.12, "rev-vdW-DF2": -3.35}, {"member": "bare TiN(100), at 22.4 per nm²", "note": "Back bonds broken in the cell: 48. Added atoms that lie beneath a neighbour: 8. Atoms other than H, N, O, S and halogens that lie over 1.2 Å from the starting places that they best match: 8 Ti (up to 3.3 Å; 8 lifted by over 1.5 Å, and at most 3.0). With so many moved, another matching of the atoms could give far fewer broken and new bonds. New bonds among the surface's own atoms: 2 Ti–N and 4 N–N. Formed, and still on the surface: 4 N₂. Its own record lists a doubt.", "r²SCAN+rVV10": -3.02, "RPBE": -2.57, "rev-vdW-DF2": -2.87}, {"member": "bare VN(100), at 23.9 per nm²", "note": "Back bonds broken in the cell: 48. Added atoms that lie beneath a neighbour: 4. Atoms other than H, N, O, S and halogens that lie over 1.2 Å from the starting places that they best match: 8 V (up to 3.3 Å; 8 lifted by over 1.5 Å, and at most 2.9). With so many moved, another matching of the atoms could give far fewer broken and new bonds. New bonds among the surface's own atoms: 4 N–N. Formed, and still on the surface: 4 N₂. Its own record lists a doubt.", "r²SCAN+rVV10": -2.77, "RPBE": -2.24, "rev-vdW-DF2": -2.53}, {"member": "bare ZrN(100), at 19.1 per nm²", "note": "Back bonds broken in the cell: 47. Added atoms that lie beneath a neighbour: 5. Atoms other than H, N, O, S and halogens that lie over 1.2 Å from the starting places that they best match: 11 Zr (up to 3.8 Å; 7 lifted by over 1.5 Å, and at most 3.7). With so many moved, another matching of the atoms could give far fewer broken and new bonds. New bonds among the surface's own atoms: 7 Zr–N and 3 N–N. Formed, and still on the surface: 1 N₃. Its own record lists a doubt.", "r²SCAN+rVV10": -3.7, "RPBE": -3.04, "rev-vdW-DF2": -3.41}, {"member": "bare cubic TaN(100), at 20.8 per nm²", "note": "Back bonds broken in the cell: 30. Added atoms that lie beneath a neighbour: 8. Atoms other than H, N, O, S and halogens that lie over 1.2 Å from the starting places that they best match: 8 Ta (up to 6.0 Å; 8 lifted by over 1.5 Å, and at most 5.6). With so many moved, another matching of the atoms could give far fewer broken and new bonds. The added atoms have parted a group of 32 of its own atoms from the rest, so which atom came from where is unsure. Its own record lists a doubt.", "r²SCAN+rVV10": -4.39, "RPBE": -3.88, "rev-vdW-DF2": -4.11}], "agreement": {"margin": 0.03, "all methods": {"on_each_member's_sign": {"agree": 6, "disagree": 0}, "on_each_pair's_order": {"agree": 14, "disagree": 1}}, "RPBE against r²SCAN+rVV10": {"on_each_member's_sign": {"agree": 6, "disagree": 0}, "on_each_pair's_order": {"agree": 14, "disagree": 1}, "mean_difference": 0.55, "mean_absolute_difference_as_percent_of_the_mean_size": 15.4, "mean_absolute_difference_in_changes_between_members_as_percent_of_their_mean_size": 16.2}, "rev-vdW-DF2 against r²SCAN+rVV10": {"on_each_member's_sign": {"agree": 6, "disagree": 0}, "on_each_pair's_order": {"agree": 15, "disagree": 0}, "mean_difference": 0.252, "mean_absolute_difference_as_percent_of_the_mean_size": 7.0, "mean_absolute_difference_in_changes_between_members_as_percent_of_their_mean_size": 9.5}}}, {"quantity": "the change of the work function, in eV", "methods_and_checks": [{"for": ["bare HfN(100), at 19.6 per nm²", "bare NbN(100), at 20.6 per nm²", "bare TiN(100), at 22.4 per nm²", "bare VN(100), at 23.9 per nm²", "bare ZrN(100), at 19.1 per nm²"], "about": "r²SCAN+rVV10, on the lowest structures that a search on learned potentials and DFT's relaxations found. A mean or a change counts from the starting surface. RPBE and rev-vdW-DF2 are single points on the r²SCAN+rVV10 structures and lattice, and of those only rev-vdW-DF2 has dispersion. The cell keeps the untreated lattice, so a modified layer can be strained. Energies have no zero-point, thermal or spin–orbit terms, and none is a barrier. These values haven't been checked against measurements. A rebuilt layer's shift of levels depends on the structure that its search ended in, which all the methods share. In 76 such layers a second search moved it by a mean 22% (0.24 eV) in r²SCAN+rVV10, and by up to 2 eV, with a change of sign. It moved 78 plain overlayers' shifts by a mean 4%, and seven of those by 0.05 to 0.5 eV."}, {"for": ["bare cubic TaN(100), at 20.8 per nm²"], "about": "r²SCAN+rVV10, on the lowest structures that a search on learned potentials and DFT's relaxations found. A mean or a change counts from the starting surface. RPBE and rev-vdW-DF2 are single points on the r²SCAN+rVV10 structures and lattice, and of those only rev-vdW-DF2 has dispersion. The cell keeps the untreated lattice, so a modified layer can be strained. Energies have no zero-point, thermal or spin–orbit terms, and none is a barrier. These values haven't been checked against measurements. A rebuilt layer's shift of levels depends on the structure that its search ended in, which all the methods share. In 76 such layers a second search moved it by a mean 22% (0.24 eV) in r²SCAN+rVV10, and by up to 2 eV, with a change of sign. It moved 78 plain overlayers' shifts by a mean 4%, and seven of those by 0.05 to 0.5 eV."}], "members": [{"member": "bare HfN(100), at 19.6 per nm²", "note": "Its own record lists a doubt.", "r²SCAN+rVV10": 2.43, "RPBE": 2.38, "rev-vdW-DF2": 2.21}, {"member": "bare NbN(100), at 20.6 per nm²", "note": "Its own record lists a doubt.", "r²SCAN+rVV10": 1.18, "RPBE": 1.21, "rev-vdW-DF2": 1.06}, {"member": "bare TiN(100), at 22.4 per nm²", "note": "Its own record lists a doubt.", "r²SCAN+rVV10": 2.17, "RPBE": 2.11, "rev-vdW-DF2": 1.98}, {"member": "bare VN(100), at 23.9 per nm²", "note": "Its own record lists a doubt.", "r²SCAN+rVV10": 1.83, "RPBE": 1.5, "rev-vdW-DF2": 1.32}, {"member": "bare ZrN(100), at 19.1 per nm²", "note": "Its own record lists a doubt.", "r²SCAN+rVV10": 2.59, "RPBE": 2.5, "rev-vdW-DF2": 2.33}, {"member": "bare cubic TaN(100), at 20.8 per nm²", "note": "Its own record lists a doubt.", "r²SCAN+rVV10": 1.2, "RPBE": 1.2, "rev-vdW-DF2": 1.06}], "agreement": {"margin": 0.03, "all methods": {"on_each_member's_sign": {"agree": 6, "disagree": 0}, "on_each_pair's_order": {"agree": 14, "disagree": 0, "too_close_to_tell": 1}}, "RPBE against r²SCAN+rVV10": {"on_each_member's_sign": {"agree": 6, "disagree": 0}, "on_each_pair's_order": {"agree": 14, "disagree": 0, "too_close_to_tell": 1}, "mean_difference": -0.0833, "mean_absolute_difference_as_percent_of_the_mean_size": 4.9, "mean_absolute_difference_in_changes_between_members_as_percent_of_their_mean_size": 18.8}, "rev-vdW-DF2 against r²SCAN+rVV10": {"on_each_member's_sign": {"agree": 6, "disagree": 0}, "on_each_pair's_order": {"agree": 14, "disagree": 0, "too_close_to_tell": 1}, "mean_difference": -0.24, "mean_absolute_difference_as_percent_of_the_mean_size": 12.6, "mean_absolute_difference_in_changes_between_members_as_percent_of_their_mean_size": 21.1}}}]}